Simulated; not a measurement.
{"subject": "Segregation of La in place of Hf, at charge -1, to the (011) twin boundary of HfO2 (monoclinic)", "series": ["Guests in place of Hf at the (011) twin boundary of HfO2 (monoclinic), in which the guest or its charge changes", "La in place of Hf, at charge -1, at the grain boundaries of HfO2 (monoclinic), in which the boundary changes"], "method": "Plane-wave PAW r²SCAN, at a cutoff of 540 eV, with no spin–orbit coupling, zero-point energy or entropy. The periodic cell has 324 sites and one guest for every 1.13 nm² of the boundary, 9.5 Å from its images. Its size is fixed, and its second boundary is 17.1 Å away. The learned potential PET-MAD proposed forms at the boundary from 60 starts, and another from 90 more. r²SCAN relaxed 14 of those forms, mostly the likeliest to be lowest, and then 3 distortions of its lowest. The perfect crystal, in a cell of 240 sites, was searched likewise. Throughout, the perfect crystal included, the guest replaces one Hf atom. It may prefer another sort of site, which isn't compared here. A guest beside a vacancy wasn't tried, and a large one may lie lower there. Relaxations ran to 0.015 eV/Å, looser than the program's default, on 2 k-points with a Gaussian smearing of 0.01 eV. Each energy is a single point, with a search for lower electronic states, extrapolated to no smearing. The other cells' meshes are about as dense. The other methods are such single points on r²SCAN's lowest structures, scaled to their own volume of HfO2: HSE06 (510 eV, lengths × 1), DD-PBE0 (510 eV, lengths × 1.001) and PBEsol (510 eV, lengths × 0.9974). DD-PBE0 is the dielectric-dependent hybrid, with 22.0% of exact exchange, from r²SCAN's ε∞ of the crystal. The hybrids' search is the program's lighter one, without its test of stability. The cell's charge is fixed, on a uniform background. No energy or level is corrected for its images, whose effect only partly cancels between sites, and the boundary has no space charge of its own. Levels are one-electron energies, averaged over the k-points and counted from the perfect crystal's valence edge in the same method. Up to four near the gap are listed, if they lie in it or have a fifth of their weight near the guest. Neighbours are an element's atoms up to 1.25 times as far as its nearest. A segregation energy is a form's energy less that of the guest's lowest form in the perfect crystal, so a negative one means that the boundary binds it. For that, the perfect crystal's form was copied to places in the middle of a grain of the same cell and relaxed there, and their mean is the zero. The other methods take one copy, and are corrected by how far that lies from the mean in r²SCAN. Whether the guest would dissolve or precipitate isn't tested.", "known_errors": "In our tests on 5 cases in oxides, twice the area moved the lowest segregation energy by 0.07 eV on average (12% of the mean size, and at most 0.29 eV). Harder searches on other potentials found a form over 0.05 eV lower, in the bulk or at the boundary, in none of 12 random cases.", "lab_check": "Our segregation energies in oxides have no lab check, as we found no usable measurement.", "clean_boundary": {"method": "r²SCAN", "crystal": "monoclinic", "disorientation_deg": 89.54, "energy_J_m2": 0.725, "excess_volume_A": -0.14, "roomiest_hole_radius_A": 2.13, "roomiest_hole_radius_in_the_bulk_A": 2.03, "repeat_in_coincidence_cells": 1, "found_by": "A search of 1,266 trials on interatomic potentials, ranked by the learned PET-MAD, varied the grains' slide, the boundary's number of atoms and its repeat, at the crystal's composition. r²SCAN relaxed the lowest candidates, and this is the lowest of those that ended soundly, or the simplest that ties with it. Another form lies within 3% of its energy.", "electron's_potential_in_the_upper_grain_over_the_lower_eV": -0.46, "parted_faces": "That work of separation is to the faces that its cut leaves. "}, "gap_of_the_perfect_crystal_eV": {"r²SCAN": 4.59, "HSE06": 5.68, "DD-PBE0": 6.15, "PBEsol": 4.0}, "doubts": ["Some of these results are doubtful; see the notes after them."], "in_the_perfect_crystal": [{"form": "in place of Hf", "r²SCAN": {"site_without_the_guest": {"neighbours": "7 O at a mean 2.15 Å", "Voronoi_volume_A3": 9.2}, "guest_to_neighbours_A": {"O": [2.24, 2.26, 2.32, 2.4, 2.43, 2.44, 2.45]}, "guest_Voronoi_volume_A3": 12.3, "largest_move_of_the_host_A": 0.29, "guest_Bader_charge_e": 2.14, "levels": [{"eV": -0.04, "filling": 1.0, "share_on_the_guest": 0.01, "share_within_3.2_A": 0.21}, {"eV": -0.01, "filling": 1.0, "share_on_the_guest": 0.02, "share_within_3.2_A": 0.32}]}}], "in_a_grains_middle": [{"form": "in place of Hf", "r²SCAN": {"site_without_the_guest": {"neighbours": "7 O at a mean 2.15 Å", "Voronoi_volume_A3": 9.2}, "guest_to_neighbours_A": {"O": [2.25, 2.28, 2.32, 2.42, 2.42, 2.44, 2.44]}, "guest_Voronoi_volume_A3": 12.4, "largest_move_of_the_host_A": 0.31, "guest_Bader_charge_e": 2.14, "levels": [{"eV": 4.25, "filling": 0.0, "share_on_the_guest": 0.0, "share_within_3.2_A": 0.0}, {"eV": 4.34, "filling": 0.0, "share_on_the_guest": 0.0, "share_within_3.2_A": 0.0}, {"eV": 4.37, "filling": 0.0, "share_on_the_guest": 0.0, "share_within_3.2_A": 0.0}, {"eV": 4.4, "filling": 0.0, "share_on_the_guest": 0.0, "share_within_3.2_A": 0.0}], "copies_from_their_mean_eV": [-0.02, -0.02, 0.02, 0.02]}, "HSE06": {"levels": [{"eV": 5.31, "filling": 0.0, "share_on_the_guest": 0.0, "share_within_3.2_A": 0.0}, {"eV": 5.41, "filling": 0.0, "share_on_the_guest": 0.0, "share_within_3.2_A": 0.0}, {"eV": 5.44, "filling": 0.0, "share_on_the_guest": 0.0, "share_within_3.2_A": 0.0}, {"eV": 5.47, "filling": 0.0, "share_on_the_guest": 0.0, "share_within_3.2_A": 0.0}]}}], "at_the_boundary": [{"form": "in place of Hf, 0.3 Å from the plane (the roomiest site)", "such_places_per_nm2": 2.66, "r²SCAN": {"site_without_the_guest": {"neighbours": "6 O at a mean 2.12 Å", "Voronoi_volume_A3": 9.7}, "guest_off_that_site_A": 0.41, "guest_to_neighbours_A": {"O": [2.29, 2.29, 2.4, 2.41, 2.45, 2.59, 2.73]}, "guest_Voronoi_volume_A3": 13.0, "largest_move_of_the_host_A": 0.89, "guest_Bader_charge_e": 2.13, "levels": [{"eV": 0.13, "filling": 1.0, "share_on_the_guest": 0.01, "share_within_3.2_A": 0.11}, {"eV": 0.2, "filling": 1.0, "share_on_the_guest": 0.0, "share_within_3.2_A": 0.03}, {"eV": 4.3, "filling": 0.0, "share_on_the_guest": 0.0, "share_within_3.2_A": 0.0}, {"eV": 4.37, "filling": 0.0, "share_on_the_guest": 0.0, "share_within_3.2_A": 0.0}], "segregation_energy_eV": -1.45}, "HSE06": {"levels": [{"eV": 0.19, "filling": 1.0, "share_on_the_guest": 0.0, "share_within_3.2_A": 0.02}, {"eV": 5.37, "filling": 0.0, "share_on_the_guest": 0.0, "share_within_3.2_A": 0.0}, {"eV": 5.44, "filling": 0.0, "share_on_the_guest": 0.0, "share_within_3.2_A": 0.0}, {"eV": 5.55, "filling": 0.0, "share_on_the_guest": 0.0, "share_within_3.2_A": 0.0}]}}, {"form": "in place of Hf, 1.6 Å from the plane", "such_places_per_nm2": 2.66, "r²SCAN": {"site_without_the_guest": {"neighbours": "7 O at a mean 2.17 Å", "Voronoi_volume_A3": 9.5}, "guest_to_neighbours_A": {"O": [2.2, 2.37, 2.41, 2.42, 2.45, 2.46, 2.47]}, "guest_Voronoi_volume_A3": 12.6, "largest_move_of_the_host_A": 0.32, "guest_Bader_charge_e": 2.16, "levels": [{"eV": 0.04, "filling": 1.0, "share_on_the_guest": 0.0, "share_within_3.2_A": 0.3}, {"eV": 4.32, "filling": 0.0, "share_on_the_guest": 0.0, "share_within_3.2_A": 0.0}, {"eV": 4.39, "filling": 0.0, "share_on_the_guest": 0.0, "share_within_3.2_A": 0.0}], "segregation_energy_eV": -1.38}}, {"form": "in place of Hf, 2.3 Å from the plane", "such_places_per_nm2": 2.66, "r²SCAN": {"site_without_the_guest": {"neighbours": "8 O at a mean 2.23 Å", "Voronoi_volume_A3": 9.2}, "guest_to_neighbours_A": {"O": [2.23, 2.34, 2.43, 2.44, 2.47, 2.49, 2.49, 2.55]}, "guest_Voronoi_volume_A3": 12.2, "largest_move_of_the_host_A": 0.26, "guest_Bader_charge_e": 2.16, "levels": [{"eV": 0.14, "filling": 1.0, "share_on_the_guest": 0.01, "share_within_3.2_A": 0.33}, {"eV": 4.27, "filling": 0.0, "share_on_the_guest": 0.0, "share_within_3.2_A": 0.0}, {"eV": 4.34, "filling": 0.0, "share_on_the_guest": 0.0, "share_within_3.2_A": 0.0}, {"eV": 4.41, "filling": 0.0, "share_on_the_guest": 0.0, "share_within_3.2_A": 0.0}], "segregation_energy_eV": -0.91}}, {"form": "in place of Hf, 2.2 Å from the plane", "such_places_per_nm2": 2.66, "r²SCAN": {"site_without_the_guest": {"neighbours": "7 O at a mean 2.18 Å", "Voronoi_volume_A3": 9.2}, "guest_to_neighbours_A": {"O": [2.22, 2.38, 2.38, 2.44, 2.47, 2.48, 2.56, 2.61]}, "guest_Voronoi_volume_A3": 12.3, "largest_move_of_the_host_A": 0.34, "guest_Bader_charge_e": 2.14, "levels": [{"eV": 0.16, "filling": 1.0, "share_on_the_guest": 0.0, "share_within_3.2_A": 0.06}, {"eV": 4.27, "filling": 0.0, "share_on_the_guest": 0.0, "share_within_3.2_A": 0.0}, {"eV": 4.33, "filling": 0.0, "share_on_the_guest": 0.0, "share_within_3.2_A": 0.0}, {"eV": 4.41, "filling": 0.0, "share_on_the_guest": 0.0, "share_within_3.2_A": 0.0}], "segregation_energy_eV": -0.87}}, {"form": "in place of Hf, 3.0 Å from the plane", "such_places_per_nm2": 2.66, "r²SCAN": {"site_without_the_guest": {"neighbours": "7 O at a mean 2.15 Å", "Voronoi_volume_A3": 9.2}, "guest_to_neighbours_A": {"O": [2.23, 2.29, 2.32, 2.43, 2.43, 2.46, 2.52]}, "guest_Voronoi_volume_A3": 12.4, "largest_move_of_the_host_A": 0.47, "guest_Bader_charge_e": 2.15, "levels": [{"eV": 0.13, "filling": 1.0, "share_on_the_guest": 0.0, "share_within_3.2_A": 0.01}, {"eV": 0.18, "filling": 1.0, "share_on_the_guest": 0.0, "share_within_3.2_A": 0.01}, {"eV": 4.3, "filling": 0.0, "share_on_the_guest": 0.0, "share_within_3.2_A": 0.0}, {"eV": 4.37, "filling": 0.0, "share_on_the_guest": 0.0, "share_within_3.2_A": 0.0}], "segregation_energy_eV": -0.71}}, {"form": "in place of Hf, 1.4 Å from the plane (the tightest site)", "such_places_per_nm2": 2.66, "r²SCAN": {"site_without_the_guest": {"neighbours": "7 O at a mean 2.15 Å", "Voronoi_volume_A3": 9.1}, "guest_to_neighbours_A": {"O": [2.25, 2.35, 2.39, 2.42, 2.42, 2.46, 2.55, 2.61]}, "guest_Voronoi_volume_A3": 12.2, "largest_move_of_the_host_A": 0.95, "guest_Bader_charge_e": 2.13, "levels": [{"eV": 0.01, "filling": 1.0, "share_on_the_guest": 0.01, "share_within_3.2_A": 0.6}, {"eV": 4.34, "filling": 0.0, "share_on_the_guest": 0.0, "share_within_3.2_A": 0.0}, {"eV": 4.42, "filling": 0.0, "share_on_the_guest": 0.0, "share_within_3.2_A": 0.0}], "segregation_energy_eV": -0.66}}], "lowest_form": {"segregation_energy_eV": {"r²SCAN": -1.45, "HSE06": -1.42, "DD-PBE0": -1.41, "PBEsol": -1.39}, "agreement": "The methods agree on the sign. In r²SCAN, HSE06, DD-PBE0 and PBEsol the boundary binds the guest. They span 0.06 eV, or 4% of the largest."}, "structure": {"about": "The lowest form at the boundary, relaxed in r²SCAN, in Å, from the guest outwards. The boundary is normal to z.", "cell": [[9.356, -7.357, 0.0], [5.985, 7.357, 0.0], [-0.022, 0.17, 32.833]], "atoms": "La 0.00 0.00 0.00; O -1.27 -0.23 -1.89; O 2.24 0.50 -0.04; O -1.43 -0.25 1.91; O -1.50 1.89 0.04; O 1.04 -2.22 0.04; O -1.66 -1.98 0.01; O 1.36 -0.02 2.36; O 1.50 0.03 -2.50; O 1.05 2.58 1.42; O 1.05 2.59 -1.41; Hf 2.25 -1.83 1.73; Hf 2.31 -1.79 -1.81; Hf -0.09 3.50 -0.02; Hf -2.38 1.61 2.00; Hf -2.44 1.57 -2.04; O -3.50 0.11 -0.60; O 0.55 -2.28 -2.72; Hf 2.78 1.55 1.79; Hf -0.19 -0.53 3.62; Hf -0.18 -0.50 -3.65; Hf 2.81 1.61 -1.86; Hf -2.87 -1.64 -1.75; O 0.59 -2.36 2.86; Hf -2.87 -1.82 1.70; Hf -0.74 -3.81 -0.02; O -0.81 1.54 3.57; O -0.79 1.57 -3.57; O 3.50 -2.02 -0.04; O -1.25 3.60 1.91; O 3.84 -0.38 1.83; O -1.25 3.66 -1.83; O 3.99 -0.28 -1.82; O -3.91 0.01 2.13; O 4.24 1.71 0.07; O -1.75 -2.03 -3.74; O -1.75 -2.02 3.74; O -3.46 0.09 -3.05; O -2.14 -3.76 -1.78; O -2.14 -3.81 1.83; Hf 0.32 3.40 3.32; Hf 0.28 3.47 -3.31; O -4.28 -2.19 0.15; O 1.96 2.28 3.79; O 0.33 -4.63 1.48; Hf 4.87 -0.33 0.01; O 0.28 -4.66 -1.50; O 2.02 2.46 -3.78; O -4.01 2.68 1.49; O -4.04 2.68 -1.49; Hf -0.61 -3.88 -3.32; O 2.97 -3.80 -1.83; Hf -0.61 -3.95 3.30; O 2.99 -3.78 1.89; Hf -5.34 -0.33 0.07; O 1.07 -0.95 5.19; O 3.35 -2.01 -3.73; O 1.02 -1.11 -5.21; O 3.36 -2.00 3.77; O -0.81 5.41 0.00; O -3.21 2.24 3.86; O -3.08 2.61 -3.85; O -1.30 -0.10 -5.50; O -1.29 -0.07 5.53; O 4.31 1.51 3.51; O -4.56 -2.27 -2.70; Hf 4.24 -3.94 -0.01; O 4.35 1.55 -3.53; O -4.48 -2.37 2.91; Hf -1.95 1.94 -5.42; Hf -1.94 1.96 5.42; Hf 4.92 -0.52 3.64; Hf -2.05 5.55 1.75; O -3.38 5.17 0.19; Hf 5.00 -0.47 -3.71; O 1.16 -4.78 -3.85; Hf -1.97 5.72 -1.81; O -0.37 3.42 5.35; O -0.35 3.43 -5.36; Hf 1.90 -5.76 2.02; Hf 1.85 -5.80 -2.02; Hf -5.30 -0.54 3.62; O 3.02 -5.70 0.09; O -6.20 -0.25 -1.78; O 1.06 -5.07 3.87; Hf -5.27 -0.49 -3.71; Hf 3.15 1.95 5.36; Hf -2.38 -2.03 5.74; Hf 3.15 1.94 -5.39; Hf -2.38 -2.05 -5.76; O -0.88 5.34 -3.75; O -4.01 -0.90 5.16; O -0.86 5.39 3.77; O 5.65 -2.23 -2.68; O 1.43 1.36 -6.36; Hf 2.72 -2.02 5.76; O 3.82 -0.08 -5.50; Hf 2.74 -2.05 -5.78; O 3.82 -0.06 5.53; O -6.49 -0.32 1.83; O -1.24 -3.95 -5.36; O -1.25 -3.96 5.35; O 6.76 0.11 -0.61; O 6.42 0.03 2.26; Hf -4.83 3.43 3.35; Hf 4.51 -3.87 -3.34; O 1.50 1.41 6.50; O -3.60 4.98 2.99; O -4.17 -1.22 -5.29; Hf 0.29 -0.14 6.98; Hf 0.27 -0.21 -6.99; O -5.89 1.56 -3.58; O -5.93 1.52 3.56; O 1.49 -3.58 6.19; O -3.70 1.36 -6.34; O 1.57 -3.63 -6.36; O 6.86 0.07 -3.07; O -0.82 -2.10 7.22; O 2.36 3.78 6.15; O -0.80 -2.15 -7.25; O -3.59 1.41 6.56; O -0.86 1.67 -7.39; O -0.84 1.77 7.41; O 3.88 -3.92 -5.37; O 3.86 -3.95 5.37; O -2.75 3.79 6.16; O 2.45 3.71 -6.35; O -2.64 3.71 -6.40; O 2.02 -1.12 -7.58; O 1.94 -1.22 7.58; Hf 0.70 3.16 -7.28; Hf -1.50 5.30 -5.77; Hf 2.28 -5.42 -5.42; Hf 0.72 3.23 7.28; Hf -1.51 5.34 5.75; Hf 2.29 -5.41 5.44; O 6.06 -1.24 -5.29; O 6.22 -0.89 5.19; O -3.08 -1.11 -7.59; O -3.19 -1.25 7.57; Hf -0.16 -4.13 7.29; Hf -0.18 -4.20 -7.28; O -6.39 -0.06 5.55; O -6.42 -0.10 -5.53; Hf -4.82 -0.13 6.98; Hf -4.84 -0.21 -7.02; O 4.30 -2.09 7.22; O 4.25 1.67 -7.40; O 4.30 -2.15 -7.27; O 4.27 1.76 7.41; O 0.54 -6.00 -6.35; Hf 5.40 -0.13 6.99; Hf 5.39 -0.22 -7.02; O 0.65 -5.95 6.56; O 0.06 5.26 7.22; O 0.06 5.20 -7.28; O -0.38 -0.18 9.02; O -0.37 -0.26 -9.04; Hf -4.41 3.16 -7.28; Hf -4.39 3.24 7.29; O 1.85 2.54 -8.86; Hf -1.94 -1.64 9.11; O 1.96 2.82 8.85; Hf -1.93 -1.74 -9.14; O -5.98 1.68 -7.40; O -5.95 1.78 7.42; Hf -1.51 1.63 -9.42; Hf -1.51 1.74 9.42; O -3.27 2.52 -8.87; Hf 3.18 -1.63 9.12; O -3.15 2.84 8.86; Hf 3.17 -1.74 -9.15; O -0.43 3.57 -9.17; O -0.40 3.69 9.21; O -1.30 -3.78 -9.16; O -1.28 -3.66 9.21; O 1.08 -4.53 8.86; O -2.31 6.13 7.59; O -2.21 6.25 -7.59; O 0.98 -4.83 -8.86; O 2.38 0.19 9.88; O 4.74 -0.18 9.03; Hf 3.60 1.63 -9.42; O 4.74 -0.26 -9.05; Hf 3.61 1.73 9.42; O -2.74 0.19 9.87; O 2.46 0.06 -10.10; O 1.41 -2.29 -10.06; O -2.64 0.06 -10.11; O -5.49 -0.18 9.02; O -5.48 -0.26 -9.05; O 1.54 -2.19 10.27; O 3.82 -3.78 -9.17; O 3.84 -3.66 9.22; Hf -1.06 5.62 -9.15; Hf -1.07 5.72 9.12; O -3.69 -2.29 -10.06; Hf 0.73 -0.35 10.98; O 0.06 1.66 10.89; O 0.06 1.51 -10.93; Hf 0.73 -0.53 -11.02; O -3.57 -2.19 10.26; O -0.84 -1.81 11.08; Hf 1.14 3.47 -10.66; Hf 0.30 -3.73 10.66; O -0.87 -2.02 -11.09; Hf 2.73 -5.62 9.43; Hf 1.17 3.62 10.66; Hf 0.27 -3.89 -10.66; Hf 2.73 -5.72 -9.42; O -2.83 5.06 -10.06; O -2.18 2.64 -11.17; O -2.33 2.48 11.26; O -2.70 5.17 10.28; Hf -4.38 -0.35 10.98; O 2.93 2.64 -11.17; O 2.79 2.49 11.26; Hf -4.38 -0.53 -11.02; Hf -3.97 3.47 -10.66; Hf -3.94 3.62 10.67; O 4.27 -1.81 11.09; O 4.24 -2.02 -11.09; O -5.06 1.67 10.89; O -5.05 1.51 -10.93; O 5.17 1.67 10.89; O 5.18 1.51 -10.93; O 2.06 -4.72 -11.17; O 1.51 -7.17 9.88; O 0.00 5.34 -11.09; O 0.03 5.55 11.08; O 1.91 -4.87 11.26; Hf 5.85 -0.35 10.99; Hf 5.84 -0.53 -11.02; O 1.60 -7.29 -10.11; O 1.97 -0.64 12.58; O 1.83 -1.19 -12.61; O -0.41 0.09 12.88; O -0.47 -0.15 -12.88; Hf -1.11 1.88 -12.73; O -3.15 -0.64 12.58; Hf -1.03 2.14 12.77; O -3.28 -1.19 -12.61; O 0.50 3.42 -12.72; O 0.53 3.58 12.67; O -0.34 -3.77 12.68; Hf -1.51 -1.80 13.09; O -0.37 -3.94 -12.72; Hf -1.51 -2.08 -13.11; Hf 4.01 1.88 -12.73; Hf 4.08 2.14 12.77; O 2.14 1.33 -13.39; Hf 3.60 -1.80 13.09; O 4.65 -0.15 -12.88; O 4.71 0.09 12.89; Hf 3.61 -2.08 -13.11; O -2.98 1.33 -13.39; O -4.58 3.58 12.68; O -4.61 3.42 -12.72; O -5.52 0.09 12.88; O -5.58 -0.15 -12.88; O 2.39 -3.37 13.46; O -2.73 -3.37 13.45; Hf -0.63 5.28 -13.12; O -1.86 3.98 13.45; Hf 3.21 -5.22 12.78; Hf 3.13 -5.48 -12.73; Hf -0.64 5.55 13.09; O -2.41 6.16 -12.61; O -1.78 3.64 -13.76; O 7.08 -0.64 12.58; O 2.46 -3.72 -13.76; Hf 1.15 -0.16 -14.42; Hf 1.12 0.02 14.44; O -2.65 -3.72 -13.77; O -2.47 1.60 14.23; O 2.64 1.60 14.23; O 0.03 -1.96 14.54; O 0.14 1.92 14.60; O 1.27 -6.02 -13.39; O -0.14 1.65 -14.65; O 0.04 -2.19 -14.63; Hf -3.96 -0.16 -14.43; Hf -3.99 0.02 14.44; Hf 1.60 3.06 -14.61; Hf 1.68 3.43 14.67; O -2.36 -1.05 14.96; O -2.34 -1.25 -14.97; Hf 0.80 -3.93 14.67; O 2.75 -1.05 14.96; Hf 0.73 -4.30 -14.61; O 2.78 -1.25 -14.97; Hf -3.51 3.06 -14.61; O 1.77 -5.75 14.23; Hf -3.44 3.43 14.67; O -5.08 -1.96 14.54; O -4.97 1.92 14.60; O 0.91 5.17 -14.63; O 5.15 -1.96 14.55; O 4.97 1.66 -14.65; O 5.26 1.92 14.60; O -5.26 1.66 -14.65; O 5.16 -2.19 -14.63; Hf 6.23 0.02 14.44; Hf 6.27 -0.16 -14.43; O 2.23 1.33 -15.86; O -2.88 1.33 -15.86; O -1.46 6.11 -14.97; O -1.49 6.31 14.96; O -0.02 -0.07 16.34; Hf -1.03 1.93 16.35; Hf -1.20 -2.03 -16.40; O 2.19 -3.56 16.21; O 0.47 3.40 -16.41; O -2.05 3.80 16.21; O -2.92 -3.56 16.21; O -0.41 -3.95 -16.41; Hf 4.08 1.93 16.35; Hf 3.91 -2.03 -16.40; O 1.36 -6.03 -15.85; O 5.10 -0.07 16.34; O -5.13 -0.07 16.33; Hf -0.33 5.33 -16.40; O -4.65 3.41 -16.41; Hf -6.14 1.93 16.35"}, "notes_on_the_results": {"doubts": ["The cell's two grains differ in potential. The zero is in the one at smaller z, and against the other every segregation energy would change by about +0.5 eV."]}, "run_times": ["relaxations with the learned potential PET-MAD, which propose the guest's sites, 2 runs (240 to 324 atoms): 350 to 2,123 s each on 16 vCPUs (AMD EPYC).", "r²SCAN relaxation, 4 runs (240 to 324 atoms): 153 to 611 s each on 16 vCPUs (AMD EPYC).", "drawing starts for a learned potential, 2 runs (240 to 324 atoms): 2 to 10 s each on 4 vCPUs (AMD EPYC).", "relaxations with a learned potential, and not DFT, 2 runs (240 to 324 atoms): 3 to 11 s each on one shared H100.", "r²SCAN relaxation, 4 runs (240 to 324 atoms): 16 to 39 s each on one H100.", "r²SCAN relaxation, 2 runs (240 atoms): 15 to 16 s each on one H200.", "r²SCAN single point, with a search for lower electronic states, in the DFT code (240 atoms): 31 s on one H200.", "r²SCAN single point, with a search for lower electronic states, in the DFT code (240 atoms): 734 s on 16 vCPUs (AMD EPYC).", "r²SCAN relaxation, 26 runs (324 atoms): 278 to 2,292 s each on 32 vCPUs (AMD EPYC, AMD EPYC 9755, Intel Xeon).", "r²SCAN single point, with a search for lower electronic states, in the DFT code, 5 runs (324 atoms): 918 to 1,650 s each on 32 vCPUs (AMD EPYC, AMD EPYC 9755, Intel Xeon).", "r²SCAN band edges of the perfect crystal (12 atoms): 5 s on 16 vCPUs (AMD EPYC).", "HSE06 stresses of the perfect crystal, for its lattice, in the DFT code (12 atoms): 42 s on 16 vCPUs (AMD EPYC).", "HSE06 single point, with a search for lower electronic states, in the DFT code, 3 runs (324 atoms): 151 to 167 s each on one H100.", "HSE06 band edges of the perfect crystal (12 atoms): 14 s on 16 vCPUs (AMD EPYC).", "r²SCAN electronic permittivity of the perfect crystal (12 atoms): 29 s on 16 vCPUs (AMD EPYC).", "DD-PBE0 stresses of the perfect crystal, for its lattice, in the DFT code (12 atoms): 34 s on 16 vCPUs (AMD EPYC).", "DD-PBE0 single point, with a search for lower electronic states, in the DFT code, 3 runs (324 atoms): 181 to 189 s each on one H100.", "DD-PBE0 band edges of the perfect crystal (12 atoms): 16 s on 16 vCPUs (AMD EPYC).", "PBEsol stresses of the perfect crystal, for its lattice, in the DFT code (12 atoms): 10 s on 16 vCPUs (AMD EPYC).", "PBEsol single point, with a search for lower electronic states, in the DFT code, 2 runs (324 atoms): 905 to 1,471 s each on 32 vCPUs (AMD EPYC, Intel Xeon).", "PBEsol band edges of the perfect crystal (12 atoms): 4 s on 16 vCPUs (AMD EPYC).", "r²SCAN single point, with a search for lower electronic states, in the DFT code, 6 runs (324 atoms): 48 to 56 s each on one H100.", "PBEsol single point, with a search for lower electronic states, in the DFT code (324 atoms): 27 s on one H100."]}